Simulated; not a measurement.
{"material": "P4/mmm MnIr(110) on F-43m ZnSe(110)", "family": "metals on semiconductors and insulators", "design": {"substrate": "ZnSe", "film": "MnIr", "fit": 1}, "method": "One abrupt interface between two stoichiometric slabs in vacuum, at 0 K, with the film strained to the substrate. Indices are on the axes of each space group's standard setting. Each crystal was relaxed beforehand in r²SCAN+rVV10 in VASP. The learned potential PET-MAD ranked its faces and endings, and with D3 chose the arrangement, and but for magnetic metals and some other magnets set the film's thinning and inner displacements and each slab's far face, which DFT holds as they are. r²SCAN+rVV10 in our DFT code (PAW, 480 eV, dipole correction) relaxed up to 6 Å on each side of the interface, and the same atoms of each slab alone, for up to three pairs of endings. The values are those of the pair with the highest work of separation less the cost of its two cuts, which is the potential's less what the bare slabs gain in DFT. Band edges are those of the unstrained bulk crystals in HSE06, plus any spin–orbit shift from r²SCAN in VASP, lined up by the atoms' potentials in each slab's middle, and followed to the interface along any field there.", "check_against_measurements": {"summary": "The barriers were compared with published measurements on 249 pairs, whatever face was measured and with a pair's two barriers related by its measured gap, and were 0.45 eV off for electrons and 0.53 for holes (root mean square), with the largest misses on wide gaps. Their differences between two substrates under one metal beat predicting none, though for electrons only narrowly without the gaps of over 5 eV, but those between two metals on one substrate didn't: they were 0.44 eV off against 0.38, though 70% of those measured at 0.2 eV or more had the right sign. The works were compared with those of 62 pairs, mostly from liquid drops on ceramics or glass and then raised by 28% (the median by which the solid metals' calculated surface energies exceed their liquids' measured surface tensions), and were 0.76 J/m² too high on average, most of all on nitrides, SiC and diamond, and their differences were worse than predicting none (1.04 against 0.54 J/m²). The dipole is unchecked. Where two metals' barriers were calculated to differ by 0.65 eV or more, the measured difference was typically a third of that, so a ranking of metals is the calculation's, and may not hold in real contacts. The 25 electron barriers that were calculated at 0.6 eV or less, with 1.5 eV or more for holes, were 0.5 eV too low on average. About a fifth of the library was added after this comparison: most of its magnets, ordered alloys and semimetals, every crystal of over 24 atoms, and those with Pr, Nd or a noble gas. Eleven electron barriers with those metals, seven of them Cr's, were then 0.77 eV off, or 0.43 without Cr on BN, which was 2.2 eV too low. Three more were stopped unfinished.", "properties": {"electron barrier": {"bar": "missed, with an error in a change of substrate of 0.63 eV, against a bar of 0.40 and 1.31 for predicting no change", "least_change_taken_as_resolved": "0.65 eV"}, "hole barrier": {"bar": "missed, with an error in a change of substrate of 0.80 eV, against a bar of 0.40 and 1.71 for predicting no change", "least_change_taken_as_resolved": "0.8 eV"}}, "failed": {"a barrier's change between two metals on one substrate": "an error of 0.44 eV, against a bar of 0.40 and 0.38 for predicting no change", "work of separation": "an error in a change of 1.04 J/m², against a bar of 0.45 and 0.54 for predicting no change"}}, "known_limit": "Against measurements of liquid metals on crystals with a gap, this method's works of separation did worse than predicting no change. They are those of ideal, clean faces, and can be many times the measured ones, above all on diamond, SiC and nitrides. Our DFT code often warns that a k-mesh, which is shifted off Γ, lacks the crystal's symmetry. For 107 bulk crystals with that warning, the HSE06 gaps were within 0.1 eV of VASP's. Its effect on the slabs is untested.", "warnings": ["r²SCAN often makes a magnetic metal's moments too large, as it may MnIr's.", "Nothing tests how far the two crystals would react in time, or whether this interface could be grown. Other faces, endings or oxygen contents can give very different values."], "substrate": {"formula": "ZnSe", "space_group": "F-43m", "lattice_lengths_A": [5.645, 5.645, 5.645], "face": "(110)", "cells_in_the_ending": 1, "outer_planes_before_relaxing": "ZnSe, ZnSe at 2.0 Å", "on_the_relaxed_bare_face": "each element's outermost atom lies at a depth of 0.0 Å for Se and 0.6 Å for Zn", "hse06_gap_eV": 2.34, "r2scan_rvv10_gap_without_spin_orbit_coupling_eV": 1.87, "spin_orbit_coupling_included": true, "bare_ionisation_energy_eV": 6.18, "bare_electron_affinity_eV": 3.84}, "film": {"formula": "MnIr", "space_group": "P4/mmm", "lattice_lengths_A": [2.728, 2.728, 3.598], "face": "(110)", "cells_in_the_ending": 1, "outer_planes_before_relaxing": "MnIr, MnIr at 1.9 Å", "on_the_relaxed_bare_face": "each element's outermost atom lies at a depth of 0.0 Å for Mn and 0.1 Å for Ir", "note": "The lattice lengths are the unstrained crystal's, and the bare levels the strained film's.", "bare_work_function_eV": 4.8}, "fit": "3 cells of MnIr(110) on 2 of ZnSe(110), with [1-10] along [1-10], in 45.1 Å² and 76 atoms; the film is strained by +4.6% and +3.5% in the plane and −4.4% along its normal", "values": {"electron_barrier_eV": 0.54, "hole_barrier_eV": 1.81, "work_of_separation_J_per_m2": 1.99, "shortest_distance_across_A": 2.49, "interface_dipole_eV": 0.42}, "standard_errors": {}, "definitions": {"electron_barrier_eV": "The substrate's conduction edge less the Fermi level.", "hole_barrier_eV": "The Fermi level less the substrate's valence edge.", "work_of_separation_J_per_m2": "The energy to part the interface into two relaxed slabs, with the film still strained.", "shortest_distance_across_A": "The shortest distance between an atom of the substrate and one of the film.", "interface_dipole_eV": "How far joining raises the film's levels against the substrate's, from where a common vacuum level puts them."}, "search": ["the learned potential PET-MAD, with D3's dispersion, relaxed 32 placings, and has a work of separation of 2.21 J/m² for this one", "ZnSe ends, before relaxing and in one cell of its face, in ZnSe, ZnSe at 2.0 Å", "MnIr ends, before relaxing and in one cell of its face, in MnIr, MnIr at 1.9 Å", "MnIr's (110) is (100) on the fcc-like axes that are often used for it", "the potential has no spin, and was given V in place of Mn", "in the search, magnetic MnIr kept its bulk's structure throughout"], "other_endings": [], "bonding": "shortest distance across 2.49 Å (Ir–Zn, the film's atom first); contacts within 1.17 times their covalent radii and 0.7 Å of both atoms' shortest: Ir–Zn 8.9 per nm² at 2.49–2.71 Å, Mn–Se 8.9 per nm² at 2.52–2.91 Å, Ir–Se 8.9 per nm² at 2.53–2.76 Å, Mn–Zn 8.9 per nm² at 2.53–2.78 Å", "magnetism": ["bulk MnIr is antiferromagnetic, with 3.4 µB on Mn, which came lowest from 6 collinear starts in VASP's r²SCAN before it was relaxed, by 252 meV for each magnetic atom; longer and non-collinear orders weren't tried, and the real crystal's may differ", "in our DFT code's spheres, which differ from VASP's, its magnetic atoms nearest the interface have 3.7 to 3.8 µB on Mn, against 4.0 µB on Mn at the bare face; inside the slab they have 3.5 µB on Mn", "MnIr's cells are counted as magnetic ones, and its slab's moments needn't cancel", "with spins started as in the bulk, the joined cell has 1.1 µB, and its parts 0.4"], "moments_of_the_structures_atoms_bohr_magnetons": [0.0, 0.0, 0.0, 0.0, 0.0, 0.0, -0.0, 0.0, 0.0, 0.0, -0.0, 0.0, 0.0, 0.0, 0.0, 0.0, 0.02, 0.01, -0.02, 0.02, 0.0, 0.0, 0.0, 0.0, 0.0, 0.0, 0.0, 0.0, 0.0, 0.0, 0.0, 0.0, 0.0, 0.0, 0.0, 0.0, 0.01, -0.0, -0.01, -0.02, 0.21, -3.97, 3.59, 0.13, 0.1, -3.51, 3.58, -0.11, -0.03, -3.56, 3.69, 0.01, 0.22, -3.97, 3.59, 0.14, 0.08, -3.47, 3.56, -0.11, 0.04, -3.49, 3.77, -0.02, 0.21, -3.97, 3.59, 0.13, 0.09, -3.49, 3.56, -0.13, -0.03, -3.54, 3.66, 0.11], "structure": {"cell_A": [[3.991, 0.0, 0.0], [0.0, 11.289, 0.0], [0.0, 0.0, 43.2]], "symbols": "Zn Se Zn Se Zn Se Zn Se Zn Se Zn Se Zn Se Zn Se Zn Se Zn Se Zn Se Zn Se Zn Se Zn Se Zn Se Zn Se Zn Se Zn Se Zn Se Zn Se Ir Mn Mn Ir Ir Mn Mn Ir Ir Mn Mn Ir Ir Mn Mn Ir Ir Mn Mn Ir Ir Mn Mn Ir Ir Mn Mn Ir Ir Mn Mn Ir Ir Mn Mn Ir", "substrate_atoms": 40, "positions_from_the_learned_potential_A": [[1.99, 3.24, 7.59], [3.99, 4.36, 6.95], [0.0, 11.28, 9.02], [2.0, 1.41, 9.12], [2.0, 2.83, 11.12], [0.0, 4.25, 11.08], [0.0, 0.0, 13.09], [2.0, 1.41, 13.09], [2.0, 2.82, 15.09], [0.0, 4.23, 15.09], [0.0, 0.0, 17.08], [2.0, 1.41, 17.08], [2.0, 2.82, 19.08], [0.0, 4.23, 19.08], [3.97, 0.0, 21.04], [1.97, 1.4, 21.09], [2.03, 2.83, 23.03], [0.01, 4.27, 23.03], [0.88, 10.75, 25.22], [2.7, 1.64, 25.21], [1.99, 8.88, 7.59], [3.99, 10.0, 6.95], [0.0, 5.63, 9.02], [2.0, 7.05, 9.12], [2.0, 8.48, 11.12], [0.0, 9.9, 11.08], [0.0, 5.64, 13.09], [2.0, 7.06, 13.09], [2.0, 8.47, 15.09], [0.0, 9.88, 15.09], [0.0, 5.64, 17.08], [2.0, 7.06, 17.08], [2.0, 8.47, 19.08], [0.0, 9.88, 19.08], [0.01, 5.66, 21.03], [2.01, 7.06, 21.1], [1.95, 8.5, 23.03], [3.98, 9.92, 23.07], [3.13, 4.99, 25.2], [1.15, 7.2, 25.27], [1.03, 3.31, 36.25], [3.02, 1.43, 36.25], [1.03, 1.43, 34.4], [3.02, 3.31, 34.4], [1.03, 3.31, 32.56], [3.02, 1.43, 32.56], [1.03, 1.43, 30.71], [3.02, 3.31, 30.71], [1.03, 3.31, 28.87], [3.02, 1.43, 28.87], [1.03, 1.43, 27.03], [3.02, 3.31, 27.03], [1.03, 7.07, 36.25], [3.02, 5.19, 36.25], [1.03, 5.19, 34.4], [3.02, 7.07, 34.4], [1.03, 7.07, 32.56], [3.02, 5.19, 32.56], [1.03, 5.19, 30.71], [3.02, 7.07, 30.71], [1.03, 7.07, 28.87], [3.02, 5.19, 28.87], [1.03, 5.19, 27.03], [3.02, 7.07, 27.03], [1.03, 10.84, 36.25], [3.02, 8.95, 36.25], [1.03, 8.95, 34.4], [3.02, 10.84, 34.4], [1.03, 10.84, 32.56], [3.02, 8.95, 32.56], [1.03, 8.95, 30.71], [3.02, 10.84, 30.71], [1.03, 10.84, 28.87], [3.02, 8.95, 28.87], [1.03, 8.95, 27.03], [3.02, 10.84, 27.03]], "relaxed_positions_A": [[1.99, 3.24, 7.59], [3.99, 4.36, 6.95], [0.0, 11.28, 9.02], [2.0, 1.41, 9.12], [2.0, 2.83, 11.12], [0.0, 4.25, 11.08], [0.0, 0.0, 13.09], [2.0, 1.41, 13.09], [2.0, 2.82, 15.09], [0.0, 4.23, 15.09], [0.0, 0.0, 17.08], [2.0, 1.41, 17.08], [2.0, 2.82, 19.08], [0.0, 4.23, 19.08], [3.97, 0.0, 21.06], [1.97, 1.4, 21.06], [2.02, 2.79, 23.05], [0.01, 4.24, 23.04], [0.88, 10.77, 25.21], [2.73, 1.62, 25.18], [1.99, 8.88, 7.59], [3.99, 10.0, 6.95], [0.0, 5.63, 9.02], [2.0, 7.05, 9.12], [2.0, 8.48, 11.12], [0.0, 9.9, 11.08], [0.0, 5.64, 13.09], [2.0, 7.06, 13.09], [2.0, 8.47, 15.09], [0.0, 9.88, 15.09], [0.0, 5.64, 17.08], [2.0, 7.06, 17.08], [2.0, 8.47, 19.08], [0.0, 9.88, 19.08], [0.03, 5.66, 21.07], [2.03, 7.06, 21.1], [1.95, 8.48, 23.09], [3.98, 9.92, 23.06], [3.17, 5.01, 25.22], [1.21, 7.21, 25.2], [1.02, 3.32, 36.27], [3.02, 1.43, 36.27], [1.02, 1.43, 34.42], [3.02, 3.32, 34.42], [1.02, 3.32, 32.58], [3.02, 1.43, 32.58], [1.02, 1.43, 30.72], [3.01, 3.33, 30.72], [1.01, 3.31, 28.86], [3.0, 1.41, 28.88], [0.97, 1.48, 27.04], [3.01, 3.32, 27.03], [1.02, 7.08, 36.27], [3.02, 5.2, 36.27], [1.02, 5.2, 34.42], [3.02, 7.08, 34.42], [1.02, 7.08, 32.58], [3.02, 5.2, 32.58], [1.03, 5.21, 30.71], [3.03, 7.09, 30.71], [1.05, 7.08, 28.8], [3.03, 5.21, 28.84], [1.07, 5.14, 27.03], [3.06, 7.03, 26.92], [1.02, 10.84, 36.27], [3.02, 8.96, 36.27], [1.02, 8.96, 34.42], [3.02, 10.84, 34.42], [1.02, 10.84, 32.58], [3.02, 8.96, 32.58], [1.02, 8.95, 30.7], [3.0, 10.82, 30.7], [0.99, 10.83, 28.82], [3.02, 8.97, 28.79], [1.03, 8.97, 26.99], [2.97, 10.86, 26.94]], "largest_force_eV_per_A": 0.037}, "run_times": ["structure search with the learned potential PET-MAD and D3 (76 atoms): 191 s on 16 vCPUs (AMD EPYC).", "r²SCAN+rVV10 potentials and edges of a bulk crystal in our DFT code (2 atoms): 5 s on 16 vCPUs (Intel Xeon).", "HSE06 band edges of a bulk crystal in our DFT code (2 atoms): 6 s on 16 vCPUs (AMD EPYC).", "r²SCAN+rVV10 relaxation of a slab in our DFT code, 3 runs (36 to 76 atoms): 39 to 726 s each on 16 vCPUs (Intel Xeon).", "r²SCAN+rVV10 single point of a slab in our DFT code (76 atoms): 467 s on 60 vCPUs (Intel Xeon).", "r²SCAN+rVV10 single point of a slab in our DFT code, 2 runs (36 to 40 atoms): 64 to 99 s each on 16 vCPUs (AMD EPYC, Intel Xeon)."]}